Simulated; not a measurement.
{"formula": "Ni5B16", "space_group": "Pmma", "property": "plasma frequency and Fermi velocity", "method": {"name": "r²SCAN", "program": "The DFT code and BoltzTraP2 26.3.1", "known_error": "In our tests on 28 metals, its plasma frequencies missed the measured ones by 13% in the median and were mostly too high, most of all in the magnets Fe and FeSn, at 1.7 and 2.6 times the measured."}, "notes": ["BoltzTraP2 interpolated the bands from 2152 irreducible k-points. The sums over the Fermi surface are at 300 K, without spin–orbit coupling. The plasma frequency is Drude's, unscreened. All electrons are taken to have one mean free path λ, which isn't calculated. Correlations that make electrons heavier are left out."], "values": {"plasma_frequency_eV": 2.82, "rms_fermi_velocity_1e5_m_per_s": 3.08, "resistivity_times_mean_free_path_1e-16_ohm_m2": 20.2, "lowest_plasma_frequency_eV": 1.99, "highest_plasma_frequency_eV": 3.61, "resistivity_times_mean_free_path_along_best_axis_1e-16_ohm_m2": 12.3, "resistivity_times_mean_free_path_along_worst_axis_1e-16_ohm_m2": 37.0}, "structure": {"cell": {"a": 19.187, "b": 2.922, "c": 5.493}, "sites": [["Ni", "2a", 0, 0, 0], ["Ni", "4i", 0.1508, 0, 0.4206], ["Ni", "4j", 0.1856, 0.5, 0.0432], ["B", "2e", 0.25, 0, 0.2172], ["B", "2f", 0.25, 0.5, 0.3806], ["B", "4i", 0.0669, 0, 0.6943], ["B", "4i", 0.1047, 0, 0.0163], ["B", "4i", 0.1614, 0, 0.7801], ["B", "4j", 0.0086, 0.5, 0.7034], ["B", "4j", 0.069, 0.5, 0.4941], ["B", "4j", 0.0782, 0.5, 0.1814], ["B", "4j", 0.2037, 0.5, 0.6664]], "relaxed_in": "r²SCAN", "starting_structure": "a guess, made by putting other elements into another crystal's structure, and relaxing or resizing it with learned potentials"}, "ground_state": {"method": "r²SCAN", "program": "dft", "energy_above_hull_meV_per_atom": 77, "magnetic_order": "none"}, "notes_on_the_results": {"notes": ["The plasma frequency is 3.61 eV along b, 2.62 along c and 1.99 along a, with a root mean square of 2.82. On their own k-mesh, these sums have 0.23 states per eV and atom at the Fermi level.", "The resistivity times λ is 12.3 × 10⁻¹⁶ Ω m² along b, 25.0 along c and 37.0 along a, with a harmonic mean of 20.2."]}, "run_times": {"this_property": ["r²SCAN single point with band energies, 13 runs (42 atoms, 168 k-points): from 22 s (bands at 60 k-points) to 77 s (bands at 320 k-points) on 16 vCPUs (AMD EPYC), summing to 12 min.", "BoltzTraP2, band interpolation and Boltzmann transport, 5 runs (42 atoms): from 4 s (12 bands, 60 irreducible k-points) to 35 s (12 bands, 2,152 irreducible k-points) on 4 vCPUs (AMD EPYC), summing to 55 s.", "Together these used 3.4 vCPU-hours."]}}